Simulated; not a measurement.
{"material": "Fm-3m RbF(100) on C2/m Lu₂Si₂O₇(110)", "family": "junctions of semiconductors and insulators", "design": {"substrate": "Lu2Si2O7", "film": "RbF", "fit": 1}, "method": "One abrupt interface between two stoichiometric slabs in vacuum, at 0 K, with the film strained to the substrate. Indices are on the axes of each space group's standard setting. Each crystal was relaxed beforehand in r²SCAN+rVV10 in VASP. The learned potential PET-MAD ranked its faces and endings, and with D3 chose the arrangement, and but for magnetic metals and some other magnets set the film's thinning and inner displacements and each slab's far face, which DFT holds as they are. r²SCAN+rVV10 in our DFT code (PAW, 480 eV, dipole correction) relaxed up to 6 Å on each side of the interface, and the same atoms of each slab alone, for up to three pairs of endings. The values are those of the pair with the highest work of separation less the cost of its two cuts, which is the potential's less what the bare slabs gain in DFT. Band edges are those of the unstrained bulk crystals in HSE06, plus any spin–orbit shift from r²SCAN in VASP, lined up by the atoms' potentials in each slab's middle, and followed to the interface along any field there.", "check_against_measurements": {"summary": "The valence offsets were compared with published measurements on 103 pairs, whatever face was measured, and the conduction offsets on 40, many of them derived from measured gaps. They were 0.91 and 0.93 eV off (root mean square). Half of the valence offsets were within 0.38 eV, but 19 missed by over 1 eV, and the worst by 3.9 eV. Sorted afterwards, those with a face that is said to be made neutral by a partly filled plane, or with a warning of a field, did no better than predicting no change, and those with a gap of over 6 eV were about 1.2 eV off. The work and the dipole are unchecked. About a fifth of the library was added after this comparison: most of its magnets, ordered alloys and semimetals, every crystal of over 24 atoms, and those with Pr, Nd or a noble gas.", "properties": {"valence offset": {"bar": "missed, with a mean error in a change of 0.92 eV, against a bar of 0.35 and 1.76 for predicting no change", "least_change_taken_as_resolved": "0.95 eV"}, "conduction offset": {"bar": "missed, with a mean error in a change of 0.70 eV, against a bar of 0.35 and 1.42 for predicting no change", "least_change_taken_as_resolved": "0.95 eV"}}}, "known_limit": "Where our DFT code holds a lanthanide's 4f shell in the core, it uses pslibrary's PAW files with an added f projector. That projector was set by agreement with VASP, so a repeat in VASP isn't wholly independent. Our DFT code often warns that a k-mesh, which is shifted off Γ, lacks the crystal's symmetry. For 107 bulk crystals with that warning, the HSE06 gaps were within 0.1 eV of VASP's. Its effect on the slabs is untested.", "warnings": ["The 4f electrons of Lu are held in the core, as for a trivalent atom, by pslibrary's PAW files with an added f projector that was set by agreement with VASP.", "Nothing tests how far the two crystals would react in time, or whether this interface could be grown. Other faces, endings or oxygen contents can give very different values."], "caution": "Some of these results are doubtful; see the notes after them.", "substrate": {"formula": "Lu2Si2O7", "space_group": "C2/m", "lattice_lengths_A": [6.701, 8.735, 4.699], "face": "(110)", "cells_in_the_ending": 1, "outer_planes_before_relaxing": "O₂, Lu at 0.4 Å, Si at 0.9 Å, O at 1.6 Å", "on_the_relaxed_bare_face": "each element's outermost atom lies at a depth of 0.0 Å for O, 0.6 Å for Lu and 0.9 Å for Si", "hse06_gap_eV": 6.72, "r2scan_rvv10_gap_without_spin_orbit_coupling_eV": 5.47, "spin_orbit_coupling_included": true, "bare_ionisation_energy_eV": 8.27, "bare_electron_affinity_eV": 1.55}, "film": {"formula": "RbF", "space_group": "Fm-3m", "lattice_lengths_A": [5.588, 5.588, 5.588], "face": "(100)", "cells_in_the_ending": 1, "outer_planes_before_relaxing": "RbF, RbF at 2.8 Å", "on_the_relaxed_bare_face": "each element's outermost atom lies at a depth of 0.0 Å for Rb and 0.1 Å for F", "note": "The lattice lengths are the unstrained crystal's, and the bare levels the strained film's.", "hse06_gap_eV": 7.74, "r2scan_rvv10_gap_without_spin_orbit_coupling_eV": 6.35, "spin_orbit_coupling_included": true, "bare_ionisation_energy_eV": 7.26, "bare_electron_affinity_eV": -0.48}, "fit": "5 cells of RbF(100) on 3 of Lu₂Si₂O₇(110), with [001] along [1-10], in 77.0 Å² and 202 atoms; the film is strained by +2.8% and −4.1% in the plane and +0.4% along its normal", "values": {"valence_offset_eV": -1.84, "conduction_offset_eV": -0.82, "work_of_separation_J_per_m2": 0.82, "shortest_distance_across_A": 2.14, "interface_dipole_eV": -2.84, "alignment": "staggered (type II), with the lower conduction edge in RbF and the higher valence edge in Lu₂Si₂O₇"}, "standard_errors": {}, "definitions": {"valence_offset_eV": "The film's valence edge less the substrate's.", "conduction_offset_eV": "The film's conduction edge less the substrate's.", "work_of_separation_J_per_m2": "The energy to part the interface into two relaxed slabs, with the film still strained.", "shortest_distance_across_A": "The shortest distance between an atom of the substrate and one of the film.", "interface_dipole_eV": "How far joining raises the film's levels against the substrate's, from where a common vacuum level puts them."}, "search": ["the learned potential PET-MAD, with D3's dispersion, relaxed 32 placings, and has a work of separation of 0.83 J/m² for this one", "Lu₂Si₂O₇ ends, before relaxing and in one cell of its face, in O₂, Lu at 0.4 Å, Si at 0.9 Å, O at 1.6 Å", "RbF ends, before relaxing and in one cell of its face, in RbF, RbF at 2.8 Å"], "other_endings": [], "bonding": "shortest distance across 2.14 Å (F–Lu, the film's atom first); contacts within 1.17 times their covalent radii and 0.7 Å of both atoms' shortest: F–Lu 3.9 per nm² at 2.14–2.17 Å, Rb–O 9.1 per nm² at 2.76–3.20 Å, Rb–Si 1.3 per nm² at 3.45 Å", "structure": {"cell_A": [[-0.704, 5.46, 0.0], [-14.098, 0.0, 0.0], [0.0, 0.0, 53.76]], "symbols": "O O Lu Si O O O Si Lu O O O O Lu Si O O O Si Lu O O O O Lu Si O O O Si Lu O O O O Lu Si O O O Si Lu O O O O Lu Si O O O Si Lu O O O O Lu Si O O O Si Lu O O O O Lu Si O O O Si Lu O O O O Lu Si O O O Si Lu O O O O Lu Si O O O Si Lu O O O O Lu Si O O O Si Lu O O O O Lu Si O O O Si Lu O O O O Lu Si O O O Si Lu O O Rb F Rb F Rb F Rb F Rb F Rb F Rb F Rb F Rb F Rb F Rb F Rb F Rb F Rb F Rb F Rb F Rb F Rb F Rb F Rb F Rb F Rb F Rb F Rb F Rb F Rb F Rb F Rb F Rb F Rb F Rb F Rb F Rb F Rb F Rb F", "substrate_atoms": 132, "positions_from_the_learned_potential_A": [[-6.64, 0.37, 7.36], [-9.79, 2.68, 7.1], [-8.3, 4.0, 7.76], [-5.93, 1.65, 8.01], [-7.05, 2.63, 8.78], [-4.98, 1.12, 9.27], [-8.99, 4.35, 9.71], [-9.16, 0.08, 10.4], [-7.54, 2.99, 10.87], [-6.41, 4.87, 11.19], [-8.25, 1.0, 11.39], [-6.12, 2.26, 12.48], [-8.68, 3.92, 12.5], [-6.81, 0.26, 12.91], [-5.19, 3.27, 13.36], [-6.12, 4.41, 14.08], [-9.16, 2.4, 14.52], [-7.51, 0.4, 14.96], [-8.43, 1.53, 15.68], [-6.81, 4.55, 16.13], [-4.94, 0.88, 16.55], [-7.51, 2.54, 16.57], [-5.41, 3.79, 17.72], [-7.98, 5.45, 17.74], [-6.11, 1.78, 18.15], [-9.19, 4.8, 18.6], [-9.41, 0.48, 19.32], [-8.46, 3.93, 19.76], [-6.8, 1.93, 20.2], [-7.73, 3.06, 20.93], [-5.4, 0.62, 21.37], [-8.94, 2.41, 21.79], [-6.8, 4.07, 21.81], [-9.39, 5.36, 22.9], [-6.53, 1.5, 23.06], [-5.35, 3.33, 23.42], [-7.78, 0.85, 23.87], [-8.64, 2.01, 24.63], [-7.91, 5.24, 24.96], [-5.98, 3.55, 25.48], [-6.97, 4.67, 26.16], [-9.37, 2.44, 26.67], [-7.86, 3.87, 27.23], [-5.39, 0.37, 26.82], [-1.94, 0.37, 7.36], [-5.09, 2.68, 7.1], [-3.6, 4.0, 7.76], [-1.24, 1.65, 8.01], [-2.35, 2.63, 8.78], [-0.28, 1.12, 9.27], [-4.29, 4.35, 9.71], [-4.46, 0.08, 10.4], [-2.84, 2.99, 10.87], [-1.71, 4.87, 11.19], [-3.55, 1.0, 11.39], [-1.42, 2.26, 12.48], [-3.98, 3.92, 12.5], [-2.11, 0.26, 12.91], [-0.49, 3.27, 13.36], [-1.42, 4.41, 14.08], [-4.46, 2.4, 14.52], [-2.81, 0.4, 14.96], [-3.73, 1.53, 15.68], [-2.11, 4.55, 16.13], [-0.24, 0.88, 16.55], [-2.81, 2.54, 16.57], [-0.71, 3.79, 17.72], [-3.28, 5.45, 17.74], [-1.41, 1.78, 18.15], [-4.49, 4.8, 18.6], [-4.71, 0.48, 19.32], [-3.76, 3.93, 19.76], [-2.1, 1.93, 20.2], [-3.03, 3.06, 20.93], [-0.7, 0.62, 21.37], [-4.24, 2.41, 21.79], [-2.1, 4.07, 21.81], [-4.69, 5.35, 22.89], [-1.81, 1.46, 23.11], [-0.67, 3.34, 23.42], [-3.08, 0.81, 23.89], [-3.93, 2.0, 24.61], [-3.3, 5.16, 24.99], [-1.2, 3.69, 25.49], [-2.32, 4.66, 26.21], [-4.69, 2.34, 26.65], [-3.11, 3.66, 27.21], [-0.9, 0.47, 26.88], [-11.34, 0.37, 7.36], [-0.39, 2.68, 7.1], [-13.0, 4.0, 7.76], [-10.63, 1.65, 8.01], [-11.75, 2.63, 8.78], [-9.68, 1.12, 9.27], [-13.69, 4.35, 9.71], [-13.86, 0.08, 10.4], [-12.24, 2.99, 10.87], [-11.11, 4.87, 11.19], [-12.95, 1.0, 11.39], [-10.82, 2.26, 12.48], [-13.38, 3.92, 12.5], [-11.51, 0.26, 12.91], [-9.89, 3.27, 13.36], [-10.82, 4.41, 14.08], [-13.86, 2.4, 14.52], [-12.21, 0.4, 14.96], [-13.13, 1.53, 15.68], [-11.51, 4.55, 16.13], [-9.64, 0.88, 16.55], [-12.21, 2.54, 16.57], [-10.11, 3.79, 17.72], [-12.68, 5.45, 17.74], [-10.81, 1.78, 18.15], [-13.88, 4.8, 18.6], [-14.11, 0.48, 19.32], [-13.16, 3.93, 19.76], [-11.5, 1.93, 20.2], [-12.43, 3.06, 20.93], [-10.1, 0.62, 21.37], [-13.64, 2.41, 21.79], [-11.5, 4.07, 21.81], [-14.08, 5.35, 22.9], [-11.22, 1.49, 23.09], [-10.06, 3.34, 23.43], [-12.48, 0.83, 23.89], [-13.34, 2.01, 24.61], [-12.66, 5.25, 25.03], [-10.58, 3.73, 25.5], [-11.69, 4.72, 26.24], [-14.09, 2.38, 26.63], [-12.52, 3.73, 27.21], [-10.24, 0.51, 26.93], [-6.09, 4.11, 46.66], [-5.74, 1.38, 46.6], [-5.73, 1.38, 43.84], [-2.99, 1.93, 43.88], [-6.09, 4.11, 41.04], [-5.74, 1.38, 41.04], [-5.74, 1.38, 38.24], [-8.49, 0.83, 38.24], [-6.09, 4.11, 35.43], [-5.74, 1.38, 35.43], [-5.73, 1.46, 32.6], [-6.19, 4.17, 32.39], [-5.81, 4.82, 29.43], [-5.2, 2.28, 28.76], [-8.49, 0.83, 46.66], [-8.85, 3.56, 46.6], [-8.83, 3.57, 43.84], [-6.09, 4.11, 43.88], [-8.49, 0.83, 41.04], [-8.84, 3.56, 41.04], [-8.84, 3.56, 38.24], [-11.59, 3.02, 38.24], [-8.49, 0.83, 35.43], [-8.84, 3.56, 35.43], [-8.86, 3.47, 32.6], [-8.41, 0.74, 32.41], [-9.58, 5.44, 29.33], [-9.55, 2.59, 28.82], [-14.69, 5.2, 46.66], [-14.34, 2.47, 46.6], [-14.33, 2.48, 43.84], [-11.59, 3.02, 43.88], [-14.69, 5.2, 41.04], [-14.34, 2.47, 41.04], [-14.34, 2.47, 38.24], [-2.99, 1.92, 38.24], [-14.69, 5.2, 35.43], [-14.34, 2.47, 35.43], [-14.35, 2.46, 32.7], [-14.71, 5.18, 32.57], [-14.73, 5.17, 29.43], [-14.39, 2.44, 28.8], [-11.59, 3.02, 46.66], [-11.24, 0.28, 46.6], [-11.23, 0.29, 43.84], [-8.49, 0.84, 43.88], [-11.59, 3.02, 41.04], [-11.24, 0.29, 41.04], [-11.24, 0.29, 38.24], [-14.69, 5.2, 38.24], [-11.59, 3.02, 35.43], [-11.24, 0.29, 35.43], [-11.23, 0.21, 32.71], [-11.6, 2.93, 32.65], [-11.92, 2.71, 29.87], [-12.12, 5.44, 30.13], [-2.99, 1.92, 46.66], [-3.35, 4.65, 46.6], [-3.33, 4.66, 43.84], [-14.69, 5.2, 43.88], [-2.99, 1.92, 41.04], [-3.34, 4.65, 41.04], [-3.34, 4.65, 38.24], [-6.09, 4.11, 38.24], [-2.99, 1.92, 35.43], [-3.34, 4.65, 35.43], [-3.38, 4.78, 32.72], [-3.02, 2.07, 32.65], [-2.78, 2.41, 29.86], [-3.28, 5.17, 30.15]], "relaxed_positions_A": [[-6.64, 0.37, 7.36], [-9.79, 2.68, 7.1], [-8.3, 4.0, 7.76], [-5.93, 1.65, 8.01], [-7.05, 2.63, 8.78], [-4.98, 1.12, 9.27], [-8.99, 4.35, 9.71], [-9.16, 0.08, 10.4], [-7.54, 2.99, 10.87], [-6.41, 4.87, 11.19], [-8.25, 1.0, 11.39], [-6.12, 2.26, 12.48], [-8.68, 3.92, 12.5], [-6.81, 0.26, 12.91], [-5.19, 3.27, 13.36], [-6.12, 4.41, 14.08], [-9.16, 2.4, 14.52], [-7.51, 0.4, 14.96], [-8.43, 1.53, 15.68], [-6.81, 4.55, 16.13], [-4.94, 0.88, 16.55], [-7.51, 2.54, 16.57], [-5.41, 3.79, 17.72], [-7.98, 5.45, 17.74], [-6.11, 1.78, 18.15], [-9.19, 4.8, 18.6], [-9.41, 0.48, 19.32], [-8.46, 3.93, 19.76], [-6.8, 1.93, 20.2], [-7.73, 3.06, 20.93], [-5.4, 0.62, 21.37], [-8.94, 2.41, 21.79], [-6.8, 4.07, 21.81], [-9.41, 5.35, 22.87], [-6.53, 1.5, 23.05], [-5.36, 3.33, 23.38], [-7.79, 0.83, 23.83], [-8.65, 1.99, 24.6], [-7.93, 5.2, 24.9], [-5.92, 3.59, 25.44], [-6.98, 4.66, 26.11], [-9.36, 2.43, 26.6], [-7.86, 3.83, 27.17], [-5.47, 0.41, 26.78], [-1.94, 0.37, 7.36], [-5.09, 2.68, 7.1], [-3.6, 4.0, 7.76], [-1.24, 1.65, 8.01], [-2.35, 2.63, 8.78], [-0.28, 1.12, 9.27], [-4.29, 4.35, 9.71], [-4.46, 0.08, 10.4], [-2.84, 2.99, 10.87], [-1.71, 4.87, 11.19], [-3.55, 1.0, 11.39], [-1.42, 2.26, 12.48], [-3.98, 3.92, 12.5], [-2.11, 0.26, 12.91], [-0.49, 3.27, 13.36], [-1.42, 4.41, 14.08], [-4.46, 2.4, 14.52], [-2.81, 0.4, 14.96], [-3.73, 1.53, 15.68], [-2.11, 4.55, 16.13], [-0.24, 0.88, 16.55], [-2.81, 2.54, 16.57], [-0.71, 3.79, 17.72], [-3.28, 5.45, 17.74], [-1.41, 1.78, 18.15], [-4.49, 4.8, 18.6], [-4.71, 0.48, 19.32], [-3.76, 3.93, 19.76], [-2.1, 1.93, 20.2], [-3.03, 3.06, 20.93], [-0.7, 0.62, 21.37], [-4.24, 2.41, 21.79], [-2.1, 4.07, 21.81], [-4.71, 5.34, 22.87], [-1.81, 1.47, 23.08], [-0.67, 3.33, 23.38], [-3.08, 0.81, 23.85], [-3.94, 1.99, 24.58], [-3.29, 5.16, 24.95], [-1.18, 3.69, 25.46], [-2.31, 4.66, 26.16], [-4.67, 2.34, 26.58], [-3.12, 3.68, 27.17], [-0.9, 0.48, 26.84], [-11.34, 0.37, 7.36], [-0.39, 2.68, 7.1], [-13.0, 4.0, 7.76], [-10.63, 1.65, 8.01], [-11.75, 2.63, 8.78], [-9.68, 1.12, 9.27], [-13.69, 4.35, 9.71], [-13.86, 0.08, 10.4], [-12.24, 2.99, 10.87], [-11.11, 4.87, 11.19], [-12.95, 1.0, 11.39], [-10.82, 2.26, 12.48], [-13.38, 3.92, 12.5], [-11.51, 0.26, 12.91], [-9.89, 3.27, 13.36], [-10.82, 4.41, 14.08], [-13.86, 2.4, 14.52], [-12.21, 0.4, 14.96], [-13.13, 1.53, 15.68], [-11.51, 4.55, 16.13], [-9.64, 0.88, 16.55], [-12.21, 2.54, 16.57], [-10.11, 3.79, 17.72], [-12.68, 5.45, 17.74], [-10.81, 1.78, 18.15], [-13.88, 4.8, 18.6], [-14.11, 0.48, 19.32], [-13.16, 3.93, 19.76], [-11.5, 1.93, 20.2], [-12.43, 3.06, 20.93], [-10.1, 0.62, 21.37], [-13.64, 2.41, 21.79], [-11.5, 4.07, 21.81], [-14.1, 5.34, 22.88], [-11.22, 1.49, 23.07], [-10.06, 3.33, 23.38], [-12.48, 0.83, 23.85], [-13.35, 2.01, 24.58], [-12.66, 5.23, 24.98], [-10.57, 3.72, 25.46], [-11.68, 4.71, 26.18], [-14.08, 2.38, 26.57], [-12.52, 3.73, 27.16], [-10.24, 0.5, 26.87], [-6.08, 4.12, 46.63], [-5.73, 1.39, 46.57], [-5.72, 1.4, 43.81], [-2.98, 1.94, 43.84], [-6.08, 4.12, 41.01], [-5.73, 1.39, 41.01], [-5.73, 1.39, 38.2], [-8.48, 0.85, 38.2], [-6.08, 4.12, 35.4], [-5.73, 1.39, 35.4], [-5.71, 1.47, 32.55], [-6.16, 4.19, 32.47], [-5.69, 4.84, 29.3], [-5.12, 2.28, 28.69], [-8.48, 0.85, 46.63], [-8.84, 3.58, 46.57], [-8.82, 3.58, 43.81], [-6.08, 4.13, 43.84], [-8.48, 0.85, 41.01], [-8.83, 3.58, 41.01], [-8.83, 3.58, 38.2], [-11.58, 3.03, 38.2], [-8.48, 0.85, 35.4], [-8.83, 3.58, 35.4], [-8.85, 3.49, 32.56], [-8.39, 0.77, 32.53], [-9.56, 5.39, 29.19], [-9.55, 2.55, 28.73], [-14.68, 5.22, 46.63], [-14.33, 2.48, 46.57], [-14.32, 2.49, 43.81], [-11.58, 3.04, 43.84], [-14.68, 5.22, 41.01], [-14.33, 2.49, 41.01], [-14.33, 2.49, 38.2], [-2.98, 1.94, 38.2], [-14.68, 5.22, 35.4], [-14.33, 2.49, 35.4], [-14.33, 2.47, 32.63], [-14.68, 5.2, 32.62], [-14.66, 5.16, 29.32], [-14.36, 2.43, 28.73], [-11.58, 3.03, 46.63], [-11.23, 0.3, 46.57], [-11.22, 0.31, 43.81], [-8.48, 0.85, 43.84], [-11.58, 3.03, 41.01], [-11.23, 0.3, 41.01], [-11.23, 0.3, 38.2], [-14.68, 5.22, 38.2], [-11.58, 3.03, 35.4], [-11.23, 0.3, 35.4], [-11.2, 0.23, 32.67], [-11.58, 2.94, 32.64], [-11.9, 2.7, 29.8], [-12.07, 5.43, 30.12], [-2.98, 1.94, 46.63], [-3.34, 4.67, 46.57], [-3.32, 4.68, 43.81], [-14.68, 5.22, 43.84], [-2.98, 1.94, 41.01], [-3.33, 4.67, 41.01], [-3.33, 4.67, 38.2], [-6.08, 4.12, 38.2], [-2.98, 1.94, 35.4], [-3.33, 4.67, 35.4], [-3.35, 4.79, 32.68], [-2.99, 2.07, 32.64], [-2.72, 2.4, 29.78], [-3.18, 5.16, 30.14]], "largest_force_eV_per_A": 0.047}, "notes_on_the_results": {"warnings": ["The joined cell has rearranged, moving an atom of F in RbF by 1.6 Å, and another search could end elsewhere."]}, "run_times": ["structure search with the learned potential PET-MAD and D3 (202 atoms): 779 s on 16 vCPUs (AMD EPYC).", "r²SCAN+rVV10 potentials and edges of a bulk crystal in our DFT code (11 atoms): 4 s on 16 vCPUs (AMD EPYC).", "HSE06 band edges of a bulk crystal in our DFT code (11 atoms): 17 s on 16 vCPUs (AMD EPYC).", "r²SCAN+rVV10 potentials and edges of a bulk crystal in our DFT code (2 atoms): 7 s on 16 vCPUs (AMD EPYC).", "HSE06 band edges of a bulk crystal in our DFT code (2 atoms): 4 s on 16 vCPUs (AMD EPYC).", "r²SCAN+rVV10 relaxation of a slab in our DFT code, 3 runs (132 to 202 atoms): 1,219 to 4,115 s each on 16 vCPUs (Intel Xeon).", "r²SCAN+rVV10 single point of a slab in our DFT code, 2 runs (132 to 202 atoms): 245 to 1,061 s each on 16 vCPUs (Intel Xeon).", "r²SCAN+rVV10 relaxation of a slab in our DFT code (70 atoms): 55 s on 16 vCPUs (Intel Xeon).", "r²SCAN+rVV10 single point of a slab in our DFT code (70 atoms): 18 s on 16 vCPUs (Intel Xeon)."]}